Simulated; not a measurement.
{"property": "the segregation of a surface solute to a step, and its effect on the step's energy", "crystal": "fcc Ir", "terrace": "(111)", "step": "the B step (close-packed, with a triangular microfacet)", "guest": "Al", "series": ["Solutes at the B step (close-packed, with a triangular microfacet) on Ir(111), by the guest", "Al as a solute at steps, by the surface and its step"], "method": "Plane-wave PAW DFT in VASP 6.6.1, in r²SCAN+rVV10, PBEsol and RPBE, with the datasets Al and Ir (made for PBE), a cutoff of 400 eV and 0.3 eV of first-order Methfessel–Paxton smearing, from which the energies are extrapolated to none. In rVV10, b is 11.95. PBEsol relaxed the atoms, keeping their symmetry, until no force passed 0.019 eV/Å, with rough real-space projectors and 8 k-points in the whole zone. Each method's energy is a single point on that structure, stretched to the method's own bulk lattice, on 18 k-points in PBEsol and as dense a mesh in the others. The runs have no spin. There is no spin–orbit, zero-point or thermal term. No reconstruction was tried, though some real faces and edges have one. The slab is a (332) vicinal face of 81 atoms, about 5 layers thick with its lowest 39 atoms held, whose terraces are 12.5 Å wide. It has one guest in each 8.1 Å along the steps. All sites share that cell and k-mesh, and the single points have a dipole correction.", "definitions": "The guest took the place of one Ir atom in the top layer: in the terrace's middle, in the step's edge, or in its foot, which is the lower terrace's first bare row. It was also added against the step, where the next row would begin, and in each sort of hollow in the terrace's middle. Those slabs have one more Ir atom, which is counted at the bulk metal's energy, as if it came from a kink. Deeper sites, kinks and pairs of guests weren't tried, and any of them may lie lower. The binding is the lowest energy in the terrace's middle less the lowest at the step, so a positive one means that the guest gathers at steps. The ratio of occupancies is the Boltzmann factor of that alone, for dilute guests in equilibrium. The change in the step's energy is for moving one guest from the terraces to each 8.1 Å of step. Distances are PBEsol's, with the edge and the terrace's plane taken at the unrelaxed sites, and neighbours' coordinates are along the step, across it towards the lower terrace, and up from the terrace. A change in the work function is from the clean slab's, is converged only to about 0.04 eV, and is left out where a run's density hadn't settled enough for that.", "known_errors": "This method missed our check against 30 observations of whether a guest gathers at steps, which asked it to beat always guessing steps. The sign of r²SCAN+rVV10's binding was right in 27 of the 29 that it was run on, and PBEsol's and RPBE's in 28 of 30, exactly as many as by that guess. Every wrong sign was that of a binding within about 0.06 eV of zero, and r²SCAN+rVV10's for Fe in Pt compared unlike magnetic states. The test is weak: only two of the observed guests stay on terraces, several were seen as rows and not as single atoms, and it doesn't test the binding's size. Those counts are for our usual k-mesh. On a denser one, r²SCAN+rVV10's binding of S on Cu(100) goes from just under zero to 0.02 eV, which makes that sign wrong too. The cell's size is the largest numerical error that we found. In PBEsol tests of guests on Cu, Mo and Ru, terraces about 1.5 times as wide moved the binding by 0.01 to 0.12 eV, which is 5 to 40% of those over 0.1 eV. From five to seven layers, that of Cu in Mo ranged from 0.30 to 0.35 eV. From five to eight, that of In in Cu fell from 0.13 to 0.09 eV, though on a denser k-mesh only from 0.11 to 0.10. Denser meshes moved four guests' bindings by at most 0.02 eV (17%), but that of S on a thinner slab of Cu(100) from 0.03 to 0.06 eV. For 40 guests on Cu and Ag that we chose for their sensitivity to the mesh, one 1.4 times as dense each way as our usual one moved the bindings by a median of 0.03 eV and by at most 0.05 eV, and those over 0.1 eV by 4 to 30%. On Al, a mesh 1.7 times as dense each way as our usual one moved them by up to 0.05 eV, which took that of Ag from 0.25 to 0.20 eV (20%). Relaxing in each method moved those of In and O on Cu, which have no spin, by under 0.01 eV (5%). In r²SCAN+rVV10 it lowered that of Mo in Cu, whose moment differs between methods, by 0.03 eV (19%). Randomly moved starts found no lower site in four cases.", "binding_to_the_step_eV": {"r²SCAN+rVV10": 0.49, "PBEsol": 0.5, "RPBE": 0.37}, "agreement": "The methods agree on its sign, and their range is 29% of their mean.", "energies_relative_to_that_in_the_terrace_eV": {"in the edge": {"r²SCAN+rVV10": -0.49, "PBEsol": -0.5, "RPBE": -0.37}, "in the foot": {"r²SCAN+rVV10": 0.42, "PBEsol": 0.47, "RPBE": 0.32}, "added against the step": {"r²SCAN+rVV10": 0.0, "PBEsol": -0.06, "RPBE": 0.1}, "added on the terrace": {"r²SCAN+rVV10": 0.86, "PBEsol": 0.84, "RPBE": 0.84}}, "lowest_at_the_step": {"r²SCAN+rVV10": "in the edge", "PBEsol": "in the edge", "RPBE": "in the edge"}, "check_of_the_k_mesh": "On the relaxations' mesh, which is about 1.5 times as coarse each way, PBEsol's binding changes by +27 meV (5%), and its energies relative to the terrace by up to 30 meV. The values' own mesh usually errs by much less.", "log10_of_the_ratio_of_the_best_step_site's_occupancy_to_the_best_terrace_site's": {"25 °C": {"r²SCAN+rVV10": 8.3, "PBEsol": 8.5, "RPBE": 6.3}, "200 °C": {"r²SCAN+rVV10": 5.2, "PBEsol": 5.4, "RPBE": 4.0}, "400 °C": {"r²SCAN+rVV10": 3.7, "PBEsol": 3.8, "RPBE": 2.8}}, "change_in_the_step's_energy_at_this_coverage_meV_per_ang": {"r²SCAN+rVV10": -60, "PBEsol": -62, "RPBE": -45}, "clean_step_energy_from_thicker_slabs_meV_per_ang": {"r²SCAN+rVV10": 237, "PBEsol": 239, "RPBE": 188}, "sites": [{"site": 1, "place": "in the terrace", "nearest_atoms": "6 Ir of the terrace at 2.71 to 2.75 Å and 3 Ir beneath the surface at 2.75 to 2.78 Å", "above_the_terrace's_plane_ang": 0.05, "energy_relative_to_that_in_the_terrace_eV": {"r²SCAN+rVV10": 0.0, "PBEsol": 0.0, "RPBE": 0.0}, "neighbours_from_the_guest_ang": ["Ir 1.36 -2.34 -0.12", "Ir -1.36 -2.34 -0.12", "Ir 1.36 2.35 -0.13", "Ir -1.36 2.35 -0.13", "Ir 2.74 -0.02 -0.13", "Ir -2.74 -0.02 -0.13", "Ir 1.34 0.76 -2.28", "Ir -1.34 0.76 -2.28", "Ir 0.00 -1.57 -2.29"]}, {"site": 2, "place": "in the edge", "nearest_atoms": "1 Ir beneath the surface at 2.61 Å, 2 Ir of the terrace at 2.65 Å, 2 Ir of the foot at 2.67 Å and 2 Ir of the edge at 2.74 Å", "beyond_the_edge_ang": -0.14, "above_the_edge_ang": -0.08, "energy_relative_to_that_in_the_terrace_eV": {"r²SCAN+rVV10": -0.49, "PBEsol": -0.5, "RPBE": -0.37}, "neighbours_from_the_guest_ang": ["Ir 0.00 -1.44 -2.17", "Ir -1.37 -2.27 0.00", "Ir 1.37 -2.27 0.00", "Ir -1.35 0.96 -2.09", "Ir 1.35 0.96 -2.09", "Ir 2.74 -0.01 -0.02", "Ir -2.74 -0.01 -0.02"]}, {"site": 3, "place": "in the foot", "nearest_atoms": "2 Ir of the edge at 2.59 Å, 2 Ir of the terrace at 2.65 Å, 2 Ir of the foot at 2.74 Å and 5 Ir beneath the surface at 2.76 to 2.87 Å", "beyond_the_edge_ang": 0.91, "above_the_edge_ang": -2.09, "energy_relative_to_that_in_the_terrace_eV": {"r²SCAN+rVV10": 0.42, "PBEsol": 0.47, "RPBE": 0.32}, "neighbours_from_the_guest_ang": ["Ir 1.32 -1.06 1.96", "Ir -1.32 -1.06 1.96", "Ir 1.36 2.27 -0.19", "Ir -1.36 2.27 -0.19", "Ir 2.74 -0.06 -0.06", "Ir -2.74 -0.06 -0.06", "Ir 1.35 0.62 -2.32", "Ir -1.35 0.62 -2.32", "Ir 1.36 -2.50 -0.16", "Ir -1.36 -2.50 -0.16", "Ir 0.00 -1.69 -2.31"]}, {"site": 4, "place": "added against the step", "nearest_atoms": "1 Ir of the foot at 2.47 Å, 2 Ir of the terrace at 2.62 Å and 2 Ir of the edge at 2.63 Å", "beyond_the_edge_ang": 2.14, "above_the_edge_ang": -0.21, "energy_relative_to_that_in_the_terrace_eV": {"r²SCAN+rVV10": 0.0, "PBEsol": -0.06, "RPBE": 0.1}, "neighbours_from_the_guest_ang": ["Ir 0.00 -1.39 -2.05", "Ir -1.36 1.02 -2.00", "Ir 1.36 1.02 -2.00", "Ir -1.36 -2.25 0.12", "Ir 1.36 -2.25 0.12"]}, {"site": 5, "place": "added on the terrace, in an hcp hollow", "nearest_atoms": "3 Ir of the terrace at 2.45 Å", "above_the_terrace's_plane_ang": 1.78, "energy_relative_to_that_in_the_terrace_eV": {"r²SCAN+rVV10": 0.86, "PBEsol": 0.84, "RPBE": 0.84}, "neighbours_from_the_guest_ang": ["Ir -1.43 -0.82 -1.81", "Ir 1.43 -0.82 -1.81", "Ir 0.00 1.64 -1.82"]}, {"site": 6, "place": "added on the terrace, in an fcc hollow", "nearest_atoms": "3 Ir of the terrace at 2.46 to 2.47 Å", "above_the_terrace's_plane_ang": 1.85, "energy_above_this_place's_lowest_in_the_relaxations_eV": {"PBEsol": 0.12}}], "clean_slab_in_PBEsol": {"work_function_eV": 5.41, "atom_of_the_terrace": {"neighbours_within_3.3_ang": 9, "filled_d_states'_centre_relative_to_the_Fermi_level_eV": -3.15}, "atom_of_the_foot": {"neighbours_within_3.3_ang": 11, "filled_d_states'_centre_relative_to_the_Fermi_level_eV": -3.54}, "atom_of_the_edge": {"neighbours_within_3.3_ang": 7, "filled_d_states'_centre_relative_to_the_Fermi_level_eV": -2.91}}, "bulk_lattices_ang": {"r²SCAN+rVV10": {"a": 3.848}, "PBEsol": {"a": 3.835}, "RPBE": {"a": 3.888}}, "run_times": ["r²SCAN+rVV10 fit of a bulk lattice, in VASP (1 atoms): 113 s on 16 vCPUs (AMD EPYC).", "PBEsol fit of a bulk lattice, in VASP (1 atoms): 34 s on 16 vCPUs (AMD EPYC).", "RPBE fit of a bulk lattice, in VASP (1 atoms): 33 s on 16 vCPUs (AMD EPYC).", "PBEsol relaxation of a slab, in VASP (27 atoms): 611 s on 16 vCPUs (AMD EPYC).", "PBEsol relaxation of a slab, in VASP, 6 runs (81 to 82 atoms): 639 to 1,023 s each on 32 vCPUs (AMD EPYC).", "PBEsol single point of a slab, in VASP, 7 runs (81 to 82 atoms): 716 to 1,291 s each on 32 vCPUs (AMD EPYC, Intel Xeon).", "r²SCAN+rVV10 single point of a slab, in VASP, 5 runs (81 to 82 atoms): 1,244 to 1,748 s each on 32 vCPUs (AMD EPYC).", "RPBE single point of a slab, in VASP, 5 runs (81 to 82 atoms): 770 to 1,085 s each on 32 vCPUs (AMD EPYC)."]}